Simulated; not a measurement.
{"series": "Local modes of Be on a site of Ga paired with another defect, in wurtzite GaN", "what_changes": "the partner, with the pair's charge", "about": "These values are gathered from the members' own records, and the series may have further members that aren't given here. A pair of members is compared in the methods that have both. The methods disagree on it if two put it in opposite orders, each by more than any stated margin, and it's otherwise too close to tell if one is within that margin. Signs are counted likewise. A percentage is null where the mean size is within the margin. Agreement between methods doesn't show that they're right.", "quantities": [{"quantity": "the harmonic wavenumber of the highest local vibrational mode of the defect's light atoms and their neighbours, in cm⁻¹", "methods_and_checks": ["Plane-wave PAW DFT in VASP, by finite displacements, in cells of 64 to 224 sites. Each method relaxes the defect itself, on one fixed lattice. A mode counts as local only outside the host's phonon bands, so a defect with none may still vibrate faster than one whose mode lies in a gap between them. Another method's value is for the mode that is highest in r²SCAN, though it may not be that method's own highest. It's r²SCAN's value times their ratio, which may be from a smaller cell or fewer k-points. A small v is a vacancy. For modes of heavier atoms, r²SCAN passed a check against 45 measured lines in semiconductors, with none in an oxide. It found no mode for one. Its harmonic values of the rest were 2.0% off on average and 9% at worst, and its changes between defects in one host were 8% off, with the right sign in 269 of the 270 that were over 3%. HSE06 was about 2% off, and PBEsol and RPBE 3 to 4% too low."], "members": [{"member": "Be_Ga–v_N(+2)", "note": "In r²SCAN it lies 9% above the host's phonon bands. The light atom with the largest share is Be (54%), which is nearest to N at 1.69 Å and N at 1.69 Å.", "r²SCAN": 808.0, "HSE06": 816.0, "PBEsol": 802.0, "RPBE": 835.0}, {"member": "Be_Ga–v_N(0)", "note": "In r²SCAN it lies 5% above the host's phonon bands, but so near them that the longest longitudinal optical waves, which the cell lacks, may reach it. The light atom with the largest share is Be (50%), which is nearest to N at 1.71 Å and N at 1.71 Å.", "r²SCAN": 781.0, "HSE06": 785.0, "PBEsol": 773.0, "RPBE": 806.0}, {"member": "Be_Ga–Be_Ga(-1)", "note": "In r²SCAN it lies 5% above the host's phonon bands, but so near them that the longest longitudinal optical waves, which the cell lacks, may reach it. The light atom with the largest share is Be (52%), which is nearest to N at 1.70 Å and N at 1.71 Å.", "r²SCAN": 783.0, "HSE06": 793.0}, {"member": "Be_Ga–Be_i(+1)", "note": "In r²SCAN it lies 43% above the host's phonon bands. The light atom with the largest share is Be (66%), which is nearest to N at 1.59 Å and N at 1.77 Å.", "r²SCAN": 1063.0, "HSE06": 1063.0, "PBEsol": 1050.0, "RPBE": 1081.0}, {"member": "B_Ga–Be_Ga(0)", "note": "In r²SCAN it lies 8% above the host's phonon bands. The light atom with the largest share is Be (31%), which is nearest to N at 1.69 Å and N at 1.70 Å.", "r²SCAN": 801.0, "HSE06": 821.0, "PBEsol": 796.0, "RPBE": 809.0}, {"member": "Be_Ga–O_N(0)", "note": "In r²SCAN it lies 2% above the host's phonon bands, but so near them that the longest longitudinal optical waves, which the cell lacks, may reach it. The light atom with the largest share is Be (38%), which is nearest to N at 1.73 Å and N at 1.73 Å.", "r²SCAN": 755.0, "HSE06": 764.0, "PBEsol": 731.0, "RPBE": 741.0}, {"member": "Be_Ga–F_N(+1)", "note": "In r²SCAN it lies 7% above the host's phonon bands. The light atom with the largest share is Be (52%), which is nearest to N at 1.70 Å and N at 1.70 Å.", "r²SCAN": 795.0, "HSE06": 801.0, "PBEsol": 787.0, "RPBE": 814.0}, {"member": "Be_Ga–F_N(-1)", "note": "In r²SCAN it lies 2% above the host's phonon bands, but so near them that the longest longitudinal optical waves, which the cell lacks, may reach it. The light atom with the largest share is Be (18%), which is nearest to F at 1.63 Å and N at 1.75 Å.", "r²SCAN": 754.0, "HSE06": 762.0, "PBEsol": 731.0, "RPBE": 740.0}, {"member": "Be_Ga–F_i(-1)", "note": "In r²SCAN it lies 10% above the host's phonon bands. The light atom with the largest share is Be (52%), which is nearest to F at 1.55 Å and N at 1.79 Å.", "r²SCAN": 813.0, "HSE06": 835.0, "PBEsol": 802.0, "RPBE": 807.0}, {"member": "Al_Ga–Be_Ga(0)", "note": "In r²SCAN it lies 2% above the host's phonon bands, but so near them that the longest longitudinal optical waves, which the cell lacks, may reach it. The light atom with the largest share is Be (43%), which is nearest to N at 1.72 Å and N at 1.72 Å.", "r²SCAN": 756.0, "HSE06": 786.0}, {"member": "Be_Ga–P_N(+1)", "note": "In r²SCAN it lies 13% above the host's phonon bands. The light atom with the largest share is Be (58%), which is nearest to N at 1.68 Å and N at 1.68 Å.", "r²SCAN": 838.0, "HSE06": 846.0, "PBEsol": 835.0, "RPBE": 866.0}, {"member": "Be_Ga–P_N(0)", "note": "In r²SCAN it lies in the gap between the host's phonon bands, from 342 to 538 cm⁻¹. The light atom with the largest share is Be (47%), which is nearest to N at 1.73 Å and N at 1.74 Å.", "r²SCAN": 524.0, "HSE06": 521.0}, {"member": "Be_Ga–S_N(0)", "note": "In r²SCAN it lies in the gap between the host's phonon bands, from 342 to 538 cm⁻¹. The light atom with the largest share is Be (29%), which is nearest to N at 1.75 Å and N at 1.75 Å.", "r²SCAN": 469.0, "HSE06": 470.0, "PBEsol": 452.0, "RPBE": 458.0}, {"member": "Be_Ga–Sc_Ga(0)", "note": "In r²SCAN it lies 8% above the host's phonon bands. The light atom with the largest share is Be (57%), which is nearest to N at 1.67 Å and N at 1.70 Å.", "r²SCAN": 803.0, "HSE06": 817.0}, {"member": "Be_Ga–Mn_Ga(+1)", "note": "In r²SCAN it lies in the gap between the host's phonon bands, from 342 to 538 cm⁻¹. The light atom with the largest share is Be (26%), which is nearest to N at 1.74 Å and N at 1.74 Å. The defect has another mode, which lies higher and above the bands, but has no value here.", "r²SCAN": 473.0, "HSE06": 470.0, "PBEsol": 456.0, "RPBE": 465.0}, {"member": "As_N–Be_Ga(+1)", "note": "In r²SCAN it lies 3% above the host's phonon bands, but so near them that the longest longitudinal optical waves, which the cell lacks, may reach it. The light atom with the largest share is Be (47%), which is nearest to N at 1.70 Å and N at 1.70 Å. Its form may be metastable in r²SCAN. Its structure changed much as it was relaxed.", "r²SCAN": 764.0, "HSE06": 790.0, "PBEsol": 765.0, "RPBE": 794.0}, {"member": "As_N–Be_Ga(0)", "note": "In r²SCAN it lies in the gap between the host's phonon bands, from 342 to 538 cm⁻¹. The light atom with the largest share is Be (26%), which is nearest to N at 1.73 Å and N at 1.73 Å.", "r²SCAN": 427.0, "HSE06": 425.0, "PBEsol": 408.0, "RPBE": 413.0}], "agreement": {"margin": 10.0, "all methods": {"on_each_member's_sign": {"agree": 17, "disagree": 0}, "on_each_pair's_order": {"agree": 111, "disagree": 1, "too_close_to_tell": 24}}, "HSE06 against r²SCAN": {"on_each_member's_sign": {"agree": 17, "disagree": 0}, "on_each_pair's_order": {"agree": 116, "disagree": 0, "too_close_to_tell": 20}, "mean_difference": 9.29, "mean_absolute_difference_as_percent_of_the_mean_size": 1.4, "mean_absolute_difference_in_changes_between_members_as_percent_of_their_mean_size": 6.8}, "PBEsol against r²SCAN": {"on_each_member's_sign": {"agree": 13, "disagree": 0}, "on_each_pair's_order": {"agree": 69, "disagree": 0, "too_close_to_tell": 9}, "mean_difference": -11.8, "mean_absolute_difference_as_percent_of_the_mean_size": 1.6, "mean_absolute_difference_in_changes_between_members_as_percent_of_their_mean_size": 5.0}, "RPBE against r²SCAN": {"on_each_member's_sign": {"agree": 13, "disagree": 0}, "on_each_pair's_order": {"agree": 66, "disagree": 0, "too_close_to_tell": 12}, "mean_difference": 6.77, "mean_absolute_difference_as_percent_of_the_mean_size": 2.3, "mean_absolute_difference_in_changes_between_members_as_percent_of_their_mean_size": 11.3}}}]}